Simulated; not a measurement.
{"material": "P-4m2 AlInAs₂(100) [zincblende (110)] on P4/nmm Bi₂OS₂(001)", "family": "junctions of semiconductors and insulators", "design": {"substrate": "Bi2OS2", "film": "AlInAs2", "fit": 1}, "method": "One abrupt interface between two stoichiometric slabs in vacuum, at 0 K, with the film strained to the substrate. Indices are on the axes of each space group's standard setting. Each crystal was relaxed beforehand in r²SCAN+rVV10 in VASP. The learned potential PET-MAD ranked its faces and endings, and with D3 chose the arrangement, and but for magnetic metals and some other magnets set the film's thinning and inner displacements and each slab's far face, which DFT holds as they are. r²SCAN+rVV10 in our DFT code (PAW, 480 eV, dipole correction) relaxed up to 6 Å on each side of the interface, and the same atoms of each slab alone, for up to three pairs of endings. The values are those of the pair with the highest work of separation less the cost of its two cuts, which is the potential's less what the bare slabs gain in DFT. Band edges are those of the unstrained bulk crystals in HSE06, plus any spin–orbit shift, lined up by the atoms' potentials in each slab's middle, and followed to the interface along any field there. The spin–orbit shifts of Bi₂OS₂ are HSE06's own, on that build. They're how far the whole zone's edges move, against the mean potential, when the coupling is turned on. The spin–orbit shifts of AlInAs₂ are from r²SCAN in VASP.", "check_against_measurements": {"summary": "The valence offsets were compared with published measurements on 103 pairs, whatever face was measured, and the conduction offsets on 40, many of them derived from measured gaps. They were 0.91 and 0.93 eV off (root mean square). Half of the valence offsets were within 0.38 eV, but 19 missed by over 1 eV, and the worst by 3.9 eV. Sorted afterwards, those with a face that is said to be made neutral by a partly filled plane, or with a warning of a field, did no better than predicting no change, and those with a gap of over 6 eV were about 1.2 eV off. The work and the dipole are unchecked. About a fifth of the library was added after this comparison: most of its magnets, ordered alloys and semimetals, every crystal of over 24 atoms, and those with Pr, Nd or a noble gas.", "properties": {"valence offset": {"bar": "missed, with a mean error in a change of 0.92 eV, against a bar of 0.35 and 1.76 for predicting no change", "least_change_taken_as_resolved": "0.95 eV"}, "conduction offset": {"bar": "missed, with a mean error in a change of 0.70 eV, against a bar of 0.35 and 1.42 for predicting no change", "least_change_taken_as_resolved": "0.95 eV"}}}, "warnings": ["Under this face, AlInAs₂'s ordered cell has planes with unlike shares of In and Al, where a random alloy's are alike. So its bare levels and the values belong to this ordering and ending, and needn't be the alloy's.", "AlInAs₂ is a small ordered cell, which stands for a crystal whose mixed atoms are usually disordered. Its gap and band edges may differ from a random one's by a few tenths of an eV.", "Nothing tests how far the two crystals would react in time, or whether this interface could be grown. Other faces, endings or oxygen contents can give very different values."], "caution": "Some of these results are doubtful; see the notes after them.", "substrate": {"formula": "Bi2OS2", "space_group": "P4/nmm", "lattice_lengths_A": [3.951, 3.951, 13.92], "face": "(001)", "cells_in_the_ending": 1, "outer_planes_before_relaxing": "S, Bi at 0.4 Å, S at 2.9 Å", "on_the_relaxed_bare_face": "each element's outermost atom lies at a depth of 0.0 Å for S, 0.3 Å for Bi and 5.4 Å for O", "hse06_gap_eV": 0.66, "r2scan_rvv10_gap_without_spin_orbit_coupling_eV": 1.16, "spin_orbit_coupling_included": true, "bare_ionisation_energy_eV": 5.43, "bare_electron_affinity_eV": 4.77}, "film": {"formula": "AlInAs2", "space_group": "P-4m2", "lattice_lengths_A": [4.14, 4.14, 5.898], "face": "(100)", "cells_in_the_ending": 1, "outer_planes_before_relaxing": "AlAs, InAs at 2.1 Å", "on_the_relaxed_bare_face": "each element's outermost atom lies at a depth of 0.0 Å for As, 0.8 Å for Al and 2.3 Å for In", "note": "The lattice lengths are the unstrained crystal's, and the bare levels the strained film's.", "hse06_gap_eV": 1.4, "r2scan_rvv10_gap_without_spin_orbit_coupling_eV": 1.22, "spin_orbit_coupling_included": true, "bare_ionisation_energy_eV": 5.36, "bare_electron_affinity_eV": 3.96}, "fit": "2 cells of AlInAs₂(100) on 3 of Bi₂OS₂(001), with [010] along [100], in 46.8 Å² and 108 atoms; the film is strained by +0.5% and −4.6% in the plane and +1.0% along its normal", "values": {"valence_offset_eV": 0.56, "conduction_offset_eV": 1.3, "work_of_separation_J_per_m2": 0.52, "shortest_distance_across_A": 2.43, "interface_dipole_eV": 0.48, "alignment": "staggered (type II), with the lower conduction edge in Bi₂OS₂ and the higher valence edge in AlInAs₂"}, "standard_errors": {}, "definitions": {"valence_offset_eV": "The film's valence edge less the substrate's.", "conduction_offset_eV": "The film's conduction edge less the substrate's.", "work_of_separation_J_per_m2": "The energy to part the interface into two relaxed slabs, with the film still strained.", "shortest_distance_across_A": "The shortest distance between an atom of the substrate and one of the film.", "interface_dipole_eV": "How far joining raises the film's levels against the substrate's, from where a common vacuum level puts them."}, "search": ["the learned potential PET-MAD, with D3's dispersion, relaxed 32 placings of 2 pairs of endings, and has a work of separation of 0.52 J/m² for this one", "Bi₂OS₂ ends, before relaxing and in one cell of its face, in S, Bi at 0.4 Å, S at 2.9 Å", "AlInAs₂ ends, before relaxing and in one cell of its face, in AlAs, InAs at 2.1 Å", "AlInAs₂'s indices are on its ordered cell's axes, and its (100) is the (110) face of its parent zincblende"], "other_endings": ["in the same DFT with AlInAs₂ ending in InAs, AlAs at 2.1 Å, which ranks 0.03 J/m² behind: valence offset +0.52 eV, conduction offset +1.26 eV, dipole +0.34 eV and work of separation 0.49 J/m², with a bare ionisation energy of 5.25 eV for AlInAs₂ and In–S nearest across (its joined cell's furthest atom, of S, moved 0.79 Å)"], "bonding": "shortest distance across 2.43 Å (Al–S, the film's atom first); contacts within 1.17 times their covalent radii and 0.7 Å of both atoms' shortest: Al–S 4.3 per nm² at 2.43–2.48 Å, As–Bi 4.3 per nm² at 2.93–3.00 Å", "structure": {"cell_A": [[3.951, 0.0, 0.0], [0.0, 11.852, 0.0], [0.0, 0.0, 64.0]], "symbols": "S Bi S Bi O O Bi S Bi S S Bi S Bi O O Bi S Bi S S Bi S Bi O O Bi S Bi S S Bi S Bi O O Bi S Bi S S Bi S Bi O O Bi S Bi S S Bi S Bi O O Bi S Bi S In As Al As In As Al As In As Al As In As Al As In As Al As In As Al As In As Al As In As Al As In As Al As In As Al As In As Al As In As Al As", "substrate_atoms": 60, "positions_from_the_learned_potential_A": [[0.0, 1.98, 6.7], [1.97, 0.0, 7.05], [1.98, 0.0, 9.53], [0.0, 1.98, 10.87], [0.0, 0.0, 12.12], [1.98, 1.98, 12.12], [1.98, 0.0, 13.38], [0.0, 1.98, 14.73], [0.0, 1.98, 17.23], [1.98, 0.0, 17.59], [0.0, 1.98, 20.57], [1.98, 0.0, 20.93], [1.98, 0.0, 23.44], [0.0, 1.98, 24.79], [0.0, 0.0, 26.04], [1.98, 1.98, 26.04], [1.98, 0.0, 27.3], [3.95, 2.1, 28.7], [3.95, 1.82, 31.16], [1.97, 11.75, 30.69], [0.0, 5.93, 6.7], [1.97, 3.95, 7.05], [1.98, 3.95, 9.53], [0.0, 5.93, 10.87], [0.0, 3.95, 12.12], [1.98, 5.93, 12.12], [1.98, 3.95, 13.38], [0.0, 5.93, 14.73], [0.0, 5.93, 17.23], [1.98, 3.95, 17.59], [0.0, 5.93, 20.57], [1.98, 3.95, 20.93], [1.98, 3.95, 23.44], [0.0, 5.93, 24.79], [0.0, 3.95, 26.04], [1.98, 5.93, 26.04], [1.98, 3.95, 27.3], [0.0, 5.95, 28.85], [3.94, 6.04, 31.44], [1.97, 3.7, 31.82], [0.0, 9.88, 6.7], [1.97, 7.9, 7.05], [1.98, 7.9, 9.53], [0.0, 9.88, 10.87], [0.0, 7.9, 12.12], [1.98, 9.88, 12.12], [1.98, 7.9, 13.38], [0.0, 9.88, 14.73], [0.0, 9.88, 17.23], [1.98, 7.9, 17.59], [0.0, 9.88, 20.57], [1.98, 7.9, 20.93], [1.98, 7.9, 23.44], [0.0, 9.88, 24.79], [0.0, 7.9, 26.04], [1.98, 9.88, 26.04], [1.98, 7.9, 27.3], [3.95, 9.79, 28.51], [3.95, 9.95, 31.04], [1.97, 7.98, 32.18], [3.93, 1.02, 56.61], [1.96, 8.39, 57.3], [1.96, 9.46, 55.08], [3.94, 10.87, 54.99], [3.93, 0.59, 52.89], [1.96, 8.19, 52.94], [1.96, 9.46, 50.83], [3.93, 10.86, 50.83], [3.93, 0.57, 48.74], [1.96, 8.16, 48.74], [1.96, 9.46, 46.65], [3.93, 10.86, 46.65], [3.93, 0.57, 44.56], [1.96, 8.16, 44.56], [1.96, 9.46, 42.47], [3.93, 10.86, 42.47], [3.93, 0.57, 40.37], [1.96, 8.16, 40.38], [1.96, 9.54, 38.34], [3.94, 10.94, 38.25], [3.94, 0.51, 36.02], [1.97, 8.18, 36.34], [1.97, 9.37, 34.22], [3.95, 10.76, 33.94], [3.93, 6.94, 56.61], [1.96, 2.47, 57.3], [1.96, 3.53, 55.08], [3.94, 4.95, 54.99], [3.93, 6.51, 52.89], [1.96, 2.26, 52.94], [1.96, 3.53, 50.83], [3.93, 4.94, 50.83], [3.93, 6.49, 48.74], [1.96, 2.23, 48.74], [1.96, 3.53, 46.65], [3.93, 4.94, 46.65], [3.93, 6.49, 44.56], [1.96, 2.23, 44.56], [1.96, 3.53, 42.47], [3.93, 4.94, 42.47], [3.93, 6.49, 40.37], [1.96, 2.23, 40.38], [1.96, 3.46, 38.23], [3.94, 4.86, 38.34], [3.94, 6.56, 36.41], [1.97, 2.2, 36.06], [1.97, 3.87, 34.22], [3.95, 5.2, 34.26]], "relaxed_positions_A": [[0.0, 1.98, 6.7], [1.97, 0.0, 7.05], [1.98, 0.0, 9.53], [0.0, 1.98, 10.87], [0.0, 0.0, 12.12], [1.98, 1.98, 12.12], [1.98, 0.0, 13.38], [0.0, 1.98, 14.73], [0.0, 1.98, 17.23], [1.98, 0.0, 17.59], [0.0, 1.98, 20.57], [1.98, 0.0, 20.93], [1.98, 0.0, 23.44], [0.0, 1.98, 24.79], [0.0, 0.0, 26.04], [1.98, 1.98, 26.04], [1.98, 0.0, 27.3], [3.95, 2.09, 28.72], [3.95, 1.82, 31.19], [1.97, 11.75, 30.67], [0.0, 5.93, 6.7], [1.97, 3.95, 7.05], [1.98, 3.95, 9.53], [0.0, 5.93, 10.87], [0.0, 3.95, 12.12], [1.98, 5.93, 12.12], [1.98, 3.95, 13.38], [0.0, 5.93, 14.73], [0.0, 5.93, 17.23], [1.98, 3.95, 17.59], [0.0, 5.93, 20.57], [1.98, 3.95, 20.93], [1.98, 3.95, 23.44], [0.0, 5.93, 24.79], [0.0, 3.95, 26.04], [1.98, 5.93, 26.04], [1.98, 3.95, 27.3], [0.0, 5.93, 28.82], [3.94, 6.02, 31.44], [1.97, 3.72, 31.82], [0.0, 9.88, 6.7], [1.97, 7.9, 7.05], [1.98, 7.9, 9.53], [0.0, 9.88, 10.87], [0.0, 7.9, 12.12], [1.98, 9.88, 12.12], [1.98, 7.9, 13.38], [0.0, 9.88, 14.73], [0.0, 9.88, 17.23], [1.98, 7.9, 17.59], [0.0, 9.88, 20.57], [1.98, 7.9, 20.93], [1.98, 7.9, 23.44], [0.0, 9.88, 24.79], [0.0, 7.9, 26.04], [1.98, 9.88, 26.04], [1.98, 7.9, 27.3], [3.95, 9.79, 28.52], [3.95, 9.93, 31.05], [1.97, 7.99, 32.2], [3.94, 1.02, 56.63], [1.97, 8.4, 57.32], [1.97, 9.46, 55.11], [3.95, 10.88, 55.02], [3.94, 0.59, 52.91], [1.97, 8.2, 52.97], [1.97, 9.46, 50.86], [3.94, 10.87, 50.86], [3.94, 0.57, 48.77], [1.96, 8.17, 48.77], [1.97, 9.46, 46.68], [3.94, 10.87, 46.67], [3.94, 0.57, 44.58], [1.96, 8.17, 44.59], [1.97, 9.46, 42.49], [3.94, 10.87, 42.49], [3.94, 0.57, 40.4], [1.96, 8.17, 40.4], [1.96, 9.54, 38.36], [3.94, 10.95, 38.27], [3.94, 0.51, 36.05], [1.97, 8.19, 36.35], [1.97, 9.4, 34.24], [3.94, 10.8, 33.93], [3.94, 6.95, 56.63], [1.97, 2.47, 57.32], [1.97, 3.54, 55.11], [3.95, 4.95, 55.02], [3.94, 6.52, 52.91], [1.97, 2.27, 52.97], [1.97, 3.54, 50.86], [3.94, 4.94, 50.86], [3.94, 6.5, 48.77], [1.96, 2.24, 48.77], [1.97, 3.54, 46.68], [3.94, 4.94, 46.67], [3.94, 6.5, 44.58], [1.96, 2.24, 44.59], [1.97, 3.54, 42.49], [3.94, 4.94, 42.49], [3.94, 6.5, 40.4], [1.96, 2.24, 40.4], [1.96, 3.46, 38.26], [3.94, 4.88, 38.36], [3.94, 6.57, 36.41], [1.97, 2.2, 36.08], [1.97, 3.87, 34.24], [3.95, 5.21, 34.26]], "largest_force_eV_per_A": 0.033}, "notes_on_the_results": {"warnings": ["The comparison with measurements had no search of the whole zone, and took every spin–orbit shift from r²SCAN, so it doesn't test how the edges of Bi₂OS₂ are found here."]}, "run_times": ["structure search with the learned potential PET-MAD and D3 (108 atoms): 140 s on 16 vCPUs (AMD EPYC).", "r²SCAN+rVV10 potentials and edges of a bulk crystal in our DFT code, 2 runs (4 to 10 atoms): 4 to 5 s each on 16 vCPUs (AMD EPYC).", "HSE06 band edges of a bulk crystal in our DFT code, 2 runs (4 to 10 atoms): 7 to 9 s each on 16 vCPUs (AMD EPYC).", "r²SCAN+rVV10 relaxation of a slab in our DFT code, 5 runs (48 to 108 atoms): 36 to 268 s each on 16 vCPUs (AMD EPYC).", "r²SCAN+rVV10 single point of a slab in our DFT code, 5 runs (48 to 108 atoms): 26 to 187 s each on 16 vCPUs (AMD EPYC).", "HSE06 band edges of Bi₂OS₂, at listed points and over the zone, in our DFT code (10 atoms): 23 s on 16 vCPUs (Intel Xeon).", "HSE06 band edges of Bi₂OS₂ over the zone, without and with spin–orbit coupling, each started from r²SCAN, in our DFT code (10 atoms): 63 s on 16 vCPUs (Intel Xeon).", "HSE06 band edges of AlInAs₂, at listed points and over the zone, in our DFT code (4 atoms): 10 s on 16 vCPUs (AMD EPYC)."]}